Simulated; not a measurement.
{"series": "On amorphous HfF₄, one Hf atom takes one py after another", "what_changes": "their number", "about": "These values are gathered from the members' own records, and the series may have further members that aren't given here. A pair of members is compared in the methods that have both. The methods disagree on it if two put it in opposite orders, each by more than any stated margin, and it's otherwise too close to tell if one is within that margin. Signs are counted likewise. A percentage is null where the mean size is within the margin. Agreement between methods doesn't show that they're right.", "quantities": [{"quantity": "the energy to take up the last ligand, in eV", "methods_and_checks": ["A model of a step in thermal atomic layer etching. Materials and reagents are varied systematically, so this pair needn't be a known or workable etch. Each value is the energy of its equation's right side less the left, so a large positive one is a very unfavourable step. What isn't in square brackets is a gas. Each gas is the one written molecule, though some would condense or form dimers, as those of Al and Ga do strongly. Plane-wave PAW DFT, with no zero-point terms. Learned potentials proposed the structures, r²SCAN+rVV10 converged them, and any other method is a single point on those. RPBE has no dispersion term, so can put a state that dispersion binds, as it does a large adsorbed molecule, far too high. This sort of step hasn't been checked against measurements on surfaces. With two or more ligands on the atom, one search alone can miss a far lower form. "], "members": [{"member": "1", "note": "[surface] + pyridine → [Hf with 1 py]. py is pyridine. Its own record lists a doubt.", "r²SCAN+rVV10": -1.85, "HSE06-D3(BJ)": -1.77, "rev-vdW-DF2": -1.61, "RPBE": -0.75, "ωB97M-V": -1.84}, {"member": "2", "note": "[Hf with 1 py] + pyridine → [Hf with 2 py]. py is pyridine. By a learned potential, the surface with 2 py on its Hf atom is metastable by about 0.3 eV. Its own record lists a doubt.", "r²SCAN+rVV10": -1.03, "HSE06-D3(BJ)": -0.96, "rev-vdW-DF2": -0.84, "RPBE": 0.22, "ωB97M-V": -1.05}], "agreement": {"margin": 0.03, "all methods but RPBE": {"on_each_member's_sign": {"agree": 2, "disagree": 0}, "on_each_pair's_order": {"agree": 1, "disagree": 0}}, "all methods": {"on_each_member's_sign": {"agree": 1, "disagree": 1}, "on_each_pair's_order": {"agree": 1, "disagree": 0}}, "HSE06-D3(BJ) against r²SCAN+rVV10": {"on_each_member's_sign": {"agree": 2, "disagree": 0}, "on_each_pair's_order": {"agree": 1, "disagree": 0}, "mean_difference": 0.075, "mean_absolute_difference_as_percent_of_the_mean_size": 5.2, "mean_absolute_difference_in_changes_between_members_as_percent_of_their_mean_size": 1.2}, "rev-vdW-DF2 against r²SCAN+rVV10": {"on_each_member's_sign": {"agree": 2, "disagree": 0}, "on_each_pair's_order": {"agree": 1, "disagree": 0}, "mean_difference": 0.215, "mean_absolute_difference_as_percent_of_the_mean_size": 14.9, "mean_absolute_difference_in_changes_between_members_as_percent_of_their_mean_size": 6.1}, "ωB97M-V against r²SCAN+rVV10": {"on_each_member's_sign": {"agree": 2, "disagree": 0}, "on_each_pair's_order": {"agree": 1, "disagree": 0}, "mean_difference": -0.005, "mean_absolute_difference_as_percent_of_the_mean_size": 1.0, "mean_absolute_difference_in_changes_between_members_as_percent_of_their_mean_size": 3.7}, "RPBE against r²SCAN+rVV10": {"on_each_member's_sign": {"agree": 1, "disagree": 1}, "on_each_pair's_order": {"agree": 1, "disagree": 0}, "mean_difference": 1.18, "mean_absolute_difference_as_percent_of_the_mean_size": 81.6, "mean_absolute_difference_in_changes_between_members_as_percent_of_their_mean_size": 18.3}}}, {"quantity": "the energy for the atom to leave with its ligands, in eV", "methods_and_checks": ["A model of a step in thermal atomic layer etching. Materials and reagents are varied systematically, so this pair needn't be a known or workable etch. Each value is the energy of its equation's right side less the left, so a large positive one is a very unfavourable step. What isn't in square brackets is a gas. Each gas is the one written molecule, though some would condense or form dimers, as those of Al and Ga do strongly. Plane-wave PAW DFT, with no zero-point terms. Learned potentials proposed the structures, r²SCAN+rVV10 converged them, and any other method is a single point on those. RPBE has no dispersion term, so can put a state that dispersion binds, as it does a large adsorbed molecule, far too high. This sort of step hasn't been checked against measurements on surfaces. With two or more ligands on the atom, one search alone can miss a far lower form. "], "members": [{"member": "1", "note": "[Hf with 1 py] → [vacancy] + HfF₄(py). Its own record lists a doubt.", "r²SCAN+rVV10": 3.65, "HSE06-D3(BJ)": 3.37, "rev-vdW-DF2": 2.78, "ωB97M-V": 3.71}, {"member": "2", "note": "[Hf with 2 py] → [vacancy] + HfF₄(py)₂. By a learned potential, the surface with 2 py on its Hf atom is metastable by about 0.3 eV. Its own record lists a doubt.", "r²SCAN+rVV10": 3.6, "HSE06-D3(BJ)": 3.33, "rev-vdW-DF2": 2.68, "RPBE": 0.08, "ωB97M-V": 3.66}]}, {"quantity": "the energy of the whole removal from this site, in eV", "methods_and_checks": ["A model of a step in thermal atomic layer etching. Materials and reagents are varied systematically, so this pair needn't be a known or workable etch. Each value is the energy of its equation's right side less the left, so a large positive one is a very unfavourable step. What isn't in square brackets is a gas. Each gas is the one written molecule, though some would condense or form dimers, as those of Al and Ga do strongly. Plane-wave PAW DFT, with no zero-point terms. Learned potentials proposed the structures, r²SCAN+rVV10 converged them, and any other method is a single point on those. RPBE has no dispersion term, so can put a state that dispersion binds, as it does a large adsorbed molecule, far too high. This sort of step hasn't been checked against measurements on surfaces. With two or more ligands on the atom, one search alone can miss a far lower form. "], "members": [{"member": "1", "note": "[surface] + pyridine → [vacancy] + HfF₄(py). Its own record lists a doubt.", "r²SCAN+rVV10": 1.8, "HSE06-D3(BJ)": 1.6, "rev-vdW-DF2": 1.17, "RPBE": 0.02, "ωB97M-V": 1.87}, {"member": "2", "note": "[surface] + 2 pyridine → [vacancy] + HfF₄(py)₂. Its own record lists a doubt.", "r²SCAN+rVV10": 0.72, "HSE06-D3(BJ)": 0.6, "rev-vdW-DF2": 0.22, "RPBE": -0.46}]}]}